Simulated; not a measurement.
{"subject": "a clean grain boundary", "material": "WC (WC type)", "boundary": "(11-21) twin boundary", "method": "Plane-wave PAW DFT in our DFT code, at 0 K, without vibrations or spin–orbit coupling. The cell is a periodic bicrystal of 40 atoms, with two equivalent boundaries about 13 Å apart. r²SCAN relaxed its atoms (to 0.01 eV/Å, from a shaken start in place of the program's test for saddles) and its third vector, with the other two held at r²SCAN's bulk lattice. The boundary's energy is the bicrystal's excess over the perfect crystal, on the same k-points in the plane. The work of separation is the energy to part one boundary into two faces in the same repeat, so it has no plastic work and no larger reconstruction. The faces are as the cut leaves them, and may keep part of the boundary. r²SCAN relaxed the faces on a coarser mesh, and their energy is on the bicrystal's. The values in PBEsol and RPBE are single points on r²SCAN's structures, scaled evenly to each method's own bulk volume. The bicrystal's mesh has 210 k-points, a Gaussian smearing of 0.15 eV is extrapolated to none, and the smooth cutoff's middle is 450 eV in r²SCAN, 450 eV in PBEsol and 450 eV in RPBE. The search for lower electronic states was on for these energies.", "search": "Potentials only proposed the structures. 514 trials, many with annealing, varied the grains' slide and the boundary's number of atoms, in repeats of up to 3 coincidence cells, at the crystal's own composition. Most ran on the learned potential NEP89, and the learned potential PET-MAD ranked the best. The first two searches, which were independent, ended on the same energy. r²SCAN relaxed 5 candidates, and this is the lowest that ended soundly, or the simplest within 0.003 J/m² plus 0.7% of it. The cut is the weakest that the potential found among 20 flat and wavy ones, with the two weakest compared in r²SCAN.", "lab_check": "Our energies of conducting compounds' boundaries have no lab check, as we found no usable measurement.", "our_tests": "These are of samples from all our crystals. Of 62 boundaries searched again, about three times as long and from other seeds, 4 fell by 3 to 5% in energy and no other by over 1%. In 30, grains 1.7 times as thick changed the energy by 1.3% on average (at most 6.5%), and the excess volume by 0.03 Å (10% of its mean). Relaxing 13 again, with no symmetry and the program's own tolerances and test for saddles, left 12 within 0.5%, while one grain of the other transformed. On six, VASP's r²SCAN was within 3% of our DFT code's in the work of separation, and in the energy within 4%, or 0.003 J/m² for a twin of 0.02.", "doubts": ["Its work of separation is an upper bound, as a larger repeat or a further search may find a weaker cut."], "geometry": {"relation": "The upper grain is the lower one turned by 180° about the boundary's normal.", "disorientation_deg": 79, "lower_grain's_directions": {"x": "[1-100]", "y": "[11-2-6]"}, "r²SCAN_lattice_constants_A": [2.913, 2.913, 2.836], "in_series": ["twins by 180° on planes through [1-100], at 126° (twice the plane's angle to (0001))", "twins by 180° about the boundary's normal"]}, "boundary_energy_J_m2": {"r²SCAN": 2.801, "PBEsol": 2.684, "RPBE": 2.52}, "work_of_separation_J_m2": {"r²SCAN": 6.26, "PBEsol": 6.74, "RPBE": 5.45}, "agreement": "The methods agree on the sign of the boundary's energy, and span 10% of r²SCAN's value. The methods agree on the sign of the work of separation, and span 21% of r²SCAN's value.", "r²SCAN_plain_faces": {"about": "r²SCAN relaxed the perfect crystal's slab, 14 Å thick or more and in its smallest repeat, at the flat cut on this plane that the potential found weakest. Where the grains' planes differ, it's the mean of their two slabs. The work to those faces is the work of that cleaving less the boundary's energy.", "work_of_cleaving_the_perfect_crystal_J_m2": 9.06, "work_of_separation_to_those_faces_J_m2": 6.26}, "r²SCAN_form": {"about": "A bond joins unlike atoms within 2.75 Å, so any between like atoms go uncounted. An atom is disturbed if its nearest shells, of twelve or more atoms, lie, as a root mean square, over a tenth of the shortest bond from their places in either grain. A hole's radius is the distance from its middle to the nearest nucleus. Counts are for one boundary.", "excess_volume_A3_per_A2": 0.16, "repeat_in_coincidence_cells": 1, "repeat's_area_A2": 16.1, "the_boundary's_plane_is": "no mirror or glide plane", "disturbed_atoms_per_nm2": 43.5, "net_bonds_missing_per_nm2": 12.4, "bonds_cut_in_separation_per_nm2": 18.7, "shortest_distances_A": {"bicrystal": {"C–C": 2.44, "C–W": 2.09, "W–W": 2.81}, "bulk": {"C–C": 2.84, "C–W": 2.2, "W–W": 2.84}}, "roomiest_hole's_radius_A": {"bicrystal": 1.84, "bulk": 1.82}}, "r²SCAN_sites": {"about": "The 4 most disturbed of the boundary's unlike sites, and then the bulk's.", "columns": ["element", "height_over_the_boundary_A", "in_each_repeat", "bonds", "shortest_bond_A", "mean_bond_A", "voronoi_volume_A3", "bader_charge_e"], "rows": [["W", 0.0, 1, 6, 2.23, 2.24, 11.1, 1.36], ["C", 0.82, 2, 5, 2.09, 2.19, 10.8, -1.32], ["W", 1.42, 2, 5, 2.09, 2.17, 11.1, 1.38], ["C", 2.01, 2, 6, 2.17, 2.21, 10.4, -1.48], ["W", "bulk", null, 6, 2.2, 2.2, 10.4, 1.49], ["C", "bulk", null, 6, 2.2, 2.2, 10.4, -1.49]]}, "r²SCAN_other_forms": [{"repeat_in_coincidence_cells": 1, "boundary_energy_J_m2": 2.882, "excess_volume_A3_per_A2": 0.09}, {"repeat_in_coincidence_cells": 2, "boundary_energy_J_m2": 2.887, "excess_volume_A3_per_A2": 0.12}], "r²SCAN_structure": {"about": "The relaxed bicrystal, in Cartesian Å. One boundary lies at z = 13.12, and the other at about 0.", "cell": [[2.522, 3.188, 0.0], [-2.522, 3.188, 0.0], [0.0, 0.0, 26.233]], "atoms": ["W 0.00 6.27 0.00", "C -0.90 1.79 0.82", "W 0.05 3.72 1.42", "C 1.72 2.46 2.01", "W 0.04 1.19 2.66", "C -0.80 3.11 3.33", "W 0.04 5.05 3.97", "C 1.72 3.78 4.61", "W 0.04 2.52 5.26", "C -0.80 4.45 5.91", "W -2.48 3.19 6.56", "C -0.80 1.92 7.21", "W 0.04 3.85 7.85", "C 1.72 2.59 8.50", "W 0.04 1.33 9.15", "C -0.80 3.26 9.79", "W 0.04 5.18 10.45", "C 1.72 3.92 11.11", "W 0.05 2.66 11.70", "C -0.90 4.59 12.30", "W 0.00 0.10 13.12", "C 0.90 4.59 13.94", "W -0.05 2.66 14.54", "C -1.72 3.92 15.13", "W -0.04 5.18 15.78", "C 0.80 3.26 16.44", "W -0.04 1.33 17.09", "C -1.72 2.59 17.73", "W -0.04 3.85 18.38", "C 0.80 1.92 19.03", "W 2.48 3.19 19.67", "C 0.80 4.45 20.32", "W -0.04 2.52 20.97", "C -1.72 3.78 21.62", "W -0.04 5.05 22.26", "C 0.80 3.11 22.91", "W -0.04 1.19 23.57", "C -1.72 2.46 24.22", "W -0.05 3.72 24.81", "C 0.90 1.79 25.41"]}, "notes_on_the_results": {"doubts": ["In r²SCAN the cleaved cell is spin-polarised."]}, "run_times": ["search for the boundary's low forms, on the learned potential NEP89 (in LAMMPS) and the learned potential PET-MAD, 2 runs: 343 to 354 s each on 16 vCPUs (AMD EPYC).", "r²SCAN relaxation of the bulk, in our DFT code (2 atoms): 23 s on 16 vCPUs (AMD EPYC).", "r²SCAN relaxation of one form of the boundary, with single points of it and of the perfect crystal, in our DFT code, 5 runs (40 to 80 atoms): 142 to 511 s each on 16 vCPUs (Intel Xeon, Intel Xeon 6975P-C, Intel Xeon Platinum 8259CL).", "r²SCAN single points of the bicrystal and the perfect crystal, in our DFT code, 3 runs (40 to 80 atoms): 210 to 1,058 s each on 16 vCPUs (AMD EPYC, Intel Xeon, Intel Xeon Platinum 8259CL).", "search for the weakest cut, on the learned potential PET-MAD (40 atoms): 54 s on 16 vCPUs (AMD EPYC).", "r²SCAN relaxation and single point of the cleaved cell, in our DFT code, 2 runs (40 atoms): 407 to 519 s each on 16 vCPUs (AMD EPYC).", "PBEsol relaxation of the bulk, in our DFT code (2 atoms): 26 s on 16 vCPUs (AMD EPYC).", "PBEsol single points of the bicrystal and the perfect crystal, in our DFT code (40 atoms): 143 s on 16 vCPUs (Intel Xeon 6975P-C).", "PBEsol single point of the cleaved cell, in our DFT code (40 atoms): 344 s on 16 vCPUs (Intel Xeon).", "RPBE relaxation of the bulk, in our DFT code (2 atoms): 22 s on 16 vCPUs (AMD EPYC).", "RPBE single points of the bicrystal and the perfect crystal, in our DFT code (40 atoms): 101 s on 16 vCPUs (AMD EPYC).", "RPBE single point of the cleaved cell, in our DFT code (40 atoms): 242 s on 16 vCPUs (Intel Xeon 6975P-C).", "search for the perfect crystal's weakest flat cut, on the learned potential PET-MAD (22 atoms): 32 s on 8 vCPUs (AMD EPYC).", "r²SCAN relaxation and single point of the cleaved cell, in our DFT code (22 atoms): 588 s on 8 vCPUs (Intel Xeon)."]}